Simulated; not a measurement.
{"series": "A film of a monoclinic (P2₁/c) fluorite-type crystal (001), 8 cation planes thick, at the polar bulk's lattice, between Ti-ended TiN(111) electrodes", "what_changes": "the film", "about": "These values are gathered from the members' own records, and the series may have further members that aren't given here. A pair of members is compared in the methods that have both. The methods disagree on it if two put it in opposite orders, each by more than any stated margin, and it's otherwise too close to tell if one is within that margin. Signs are counted likewise. A percentage is null where the mean size is within the margin. Agreement between methods doesn't show that they're right.", "quantities": [{"quantity": "the mean of the two faces' electron barriers, with HSE06's band edges, in eV", "methods_and_checks": ["Each is a shorted, periodic stack at 0 K, relaxed in r²SCAN+rVV10 in VASP from one domain, with interfaces that the learned potential PET-MAD proposed. The other methods are single points on that structure. The electrodes are strained onto the film, by amounts and in cells that can differ between members. An alloy is one ordered arrangement. A stack with an electrode of pure Fe, Co or Ni has collinear spin, and any other has no spin, even if it's magnetic. A barrier is the distance from the Fermi level to the film's band edge, extrapolated to its outermost cations along the straight line of the electrostatic potential at its middle's atoms, whose slope is the field. In a polar (001) fluorite that line is fitted with a tail from each face, which falls to 31% a plane, so its field is the one that the middle would have without the faces' distortions. The values with HSE06's edges are r²SCAN+rVV10's, moved by HSE06's shift of the edge in the film's bulk, so for one bulk their changes are r²SCAN+rVV10's own. These ideal interfaces miss our marks against measured ones, which are rough, oxidised and full of defects. Our 52 barriers with HSE06's edges are a mean of 0.6 eV (28%) off, counting three that we couldn't calculate as wholly wrong, and their changes between electrodes 0.47 eV (94%), with 71% of signs right. In GaN the Fermi level always came out too near the valence band, by up to 1.2 eV. In our own tests, HSE06 in the whole stack differed from its edges alone by a mean of 0.15 eV, and by up to 0.7 (25%). An electrode twice as thick moved two stacks' barriers by up to 0.07 eV (3%), and Quantum ESPRESSO matched VASP's PBEsol barriers to a mean of 0.01 eV (under 1%). Faces of nearly the same energy can have very different barriers, and the search can miss a lower one. Between HfO₂, Hf₀.₅Zr₀.₅O₂ and ZrO₂ on one electrode, beyond the usual shift between those films, 30% of the barriers differed by over 0.25 eV (14% of their mean), and the worst by 2.5 eV, which can reverse the change on switching. So such a difference may come from the face that was found, and not from the film or electrode."], "members": [{"member": "HfO₂", "note": "Its cell has 79 Å², with an electrode strained by up to 1%. The film is reconstructed at a face, which can move a barrier by several tenths of an eV. It has doubts on spin.", "HSE06's edges on r²SCAN+rVV10's line-up": 0.98}, {"member": "Hf₀.₅Zr₀.₅O₂", "note": "Its cell has 79 Å², with an electrode strained by up to 1%. The film is reconstructed at a face, which can move a barrier by several tenths of an eV. It has doubts on spin.", "HSE06's edges on r²SCAN+rVV10's line-up": 0.91}, {"member": "ZrO₂", "note": "Its cell has 80 Å², with an electrode strained by up to 2%. The film is reconstructed at a face, which can move a barrier by several tenths of an eV. It has doubts on spin, carriers that may spill into the film in r²SCAN+rVV10 and a barrier that electrons in the film probably pin.", "HSE06's edges on r²SCAN+rVV10's line-up": 0.83}]}, {"quantity": "the mean of the two faces' electron barriers, in eV", "methods_and_checks": ["Each is a shorted, periodic stack at 0 K, relaxed in r²SCAN+rVV10 in VASP from one domain, with interfaces that the learned potential PET-MAD proposed. The other methods are single points on that structure. The electrodes are strained onto the film, by amounts and in cells that can differ between members. An alloy is one ordered arrangement. A stack with an electrode of pure Fe, Co or Ni has collinear spin, and any other has no spin, even if it's magnetic. A barrier is the distance from the Fermi level to the film's band edge, extrapolated to its outermost cations along the straight line of the electrostatic potential at its middle's atoms, whose slope is the field. In a polar (001) fluorite that line is fitted with a tail from each face, which falls to 31% a plane, so its field is the one that the middle would have without the faces' distortions. These ideal interfaces miss our marks against measured ones, which are rough, oxidised and full of defects. Our 52 barriers with HSE06's edges are a mean of 0.6 eV (28%) off, counting three that we couldn't calculate as wholly wrong, and their changes between electrodes 0.47 eV (94%), with 71% of signs right. In GaN the Fermi level always came out too near the valence band, by up to 1.2 eV. In our own tests, HSE06 in the whole stack differed from its edges alone by a mean of 0.15 eV, and by up to 0.7 (25%). An electrode twice as thick moved two stacks' barriers by up to 0.07 eV (3%), and Quantum ESPRESSO matched VASP's PBEsol barriers to a mean of 0.01 eV (under 1%). Faces of nearly the same energy can have very different barriers, and the search can miss a lower one. Between HfO₂, Hf₀.₅Zr₀.₅O₂ and ZrO₂ on one electrode, beyond the usual shift between those films, 30% of the barriers differed by over 0.25 eV (14% of their mean), and the worst by 2.5 eV, which can reverse the change on switching. So such a difference may come from the face that was found, and not from the film or electrode."], "members": [{"member": "HfO₂", "note": "Its cell has 79 Å², with an electrode strained by up to 1%. The film is reconstructed at a face, which can move a barrier by several tenths of an eV. It has doubts on spin.", "r²SCAN+rVV10": 0.58, "PBEsol": 0.42, "LDA": 0.37, "RPBE": 0.51, "TASK": 0.89}, {"member": "Hf₀.₅Zr₀.₅O₂", "note": "Its cell has 79 Å², with an electrode strained by up to 1%. The film is reconstructed at a face, which can move a barrier by several tenths of an eV. It has doubts on spin.", "r²SCAN+rVV10": 0.52, "PBEsol": 0.38, "LDA": 0.36, "RPBE": 0.45, "TASK": 0.75}, {"member": "ZrO₂", "note": "Its cell has 80 Å², with an electrode strained by up to 2%. The film is reconstructed at a face, which can move a barrier by several tenths of an eV. It has doubts on spin, carriers that may spill into the film in r²SCAN+rVV10 and a barrier that electrons in the film probably pin.", "r²SCAN+rVV10": 0.44, "PBEsol": 0.32, "LDA": 0.3, "RPBE": 0.38, "TASK": 0.63}], "agreement": {"margin": 0.05, "all methods": {"on_each_member's_sign": {"agree": 3, "disagree": 0}, "on_each_pair's_order": {"agree": 2, "disagree": 0, "too_close_to_tell": 1}}, "PBEsol against r²SCAN+rVV10": {"on_each_member's_sign": {"agree": 3, "disagree": 0}, "on_each_pair's_order": {"agree": 2, "disagree": 0, "too_close_to_tell": 1}, "mean_difference": -0.14, "mean_absolute_difference_as_percent_of_the_mean_size": 27.3, "mean_absolute_difference_in_changes_between_members_as_percent_of_their_mean_size": 28.6}, "LDA against r²SCAN+rVV10": {"on_each_member's_sign": {"agree": 3, "disagree": 0}, "on_each_pair's_order": {"agree": 2, "disagree": 0, "too_close_to_tell": 1}, "mean_difference": -0.17, "mean_absolute_difference_as_percent_of_the_mean_size": 33.1, "mean_absolute_difference_in_changes_between_members_as_percent_of_their_mean_size": 50.0}, "RPBE against r²SCAN+rVV10": {"on_each_member's_sign": {"agree": 3, "disagree": 0}, "on_each_pair's_order": {"agree": 3, "disagree": 0}, "mean_difference": -0.0667, "mean_absolute_difference_as_percent_of_the_mean_size": 13.0, "mean_absolute_difference_in_changes_between_members_as_percent_of_their_mean_size": 7.1}, "TASK against r²SCAN+rVV10": {"on_each_member's_sign": {"agree": 3, "disagree": 0}, "on_each_pair's_order": {"agree": 3, "disagree": 0}, "mean_difference": 0.243, "mean_absolute_difference_as_percent_of_the_mean_size": 47.4, "mean_absolute_difference_in_changes_between_members_as_percent_of_their_mean_size": 85.7}}}, {"quantity": "the energy over the polar capacitor's, in meV per formula unit", "methods_and_checks": ["Each is a shorted, periodic stack at 0 K, relaxed in r²SCAN+rVV10 in VASP from one domain, with interfaces that the learned potential PET-MAD proposed. The other methods are single points on that structure. The electrodes are strained onto the film, by amounts and in cells that can differ between members. An alloy is one ordered arrangement. A stack with an electrode of pure Fe, Co or Ni has collinear spin, and any other has no spin, even if it's magnetic. These energies have no measured values to be checked against. Faces of nearly the same energy can have very different barriers, and the search can miss a lower one. Between HfO₂, Hf₀.₅Zr₀.₅O₂ and ZrO₂ on one electrode, beyond the usual shift between those films, 30% of the barriers differed by over 0.25 eV (14% of their mean), and the worst by 2.5 eV, which can reverse the change on switching. So such a difference may come from the face that was found, and not from the film or electrode."], "members": [{"member": "HfO₂", "note": "Its cell has 79 Å², with an electrode strained by up to 1%. The film is reconstructed at a face, which can move a barrier by several tenths of an eV. It has doubts on spin.", "r²SCAN+rVV10": 3.25, "PBEsol": -14.71, "LDA": -2.88, "RPBE": -52.42}, {"member": "Hf₀.₅Zr₀.₅O₂", "note": "Its cell has 79 Å², with an electrode strained by up to 1%. The film is reconstructed at a face, which can move a barrier by several tenths of an eV. It has doubts on spin.", "r²SCAN+rVV10": 17.22, "PBEsol": 0.06, "LDA": 19.41, "RPBE": -54.92}, {"member": "ZrO₂", "note": "Its cell has 80 Å², with an electrode strained by up to 2%. The film is reconstructed at a face, which can move a barrier by several tenths of an eV. It has doubts on spin, carriers that may spill into the film in r²SCAN+rVV10 and a barrier that electrons in the film probably pin.", "r²SCAN+rVV10": 0.12, "PBEsol": -16.19, "LDA": 2.73, "RPBE": -67.53}], "agreement": {"margin": 3.0, "all methods": {"on_each_member's_sign": {"agree": 0, "disagree": 2, "too_close_to_tell": 1}, "on_each_pair's_order": {"agree": 1, "disagree": 1, "too_close_to_tell": 1}}, "PBEsol against r²SCAN+rVV10": {"on_each_member's_sign": {"agree": 0, "disagree": 1, "too_close_to_tell": 2}, "on_each_pair's_order": {"agree": 2, "disagree": 0, "too_close_to_tell": 1}, "mean_difference": -17.1, "mean_absolute_difference_as_percent_of_the_mean_size": 249.8, "mean_absolute_difference_in_changes_between_members_as_percent_of_their_mean_size": 9.6}, "LDA against r²SCAN+rVV10": {"on_each_member's_sign": {"agree": 1, "disagree": 0, "too_close_to_tell": 2}, "on_each_pair's_order": {"agree": 2, "disagree": 1}, "mean_difference": -0.443, "mean_absolute_difference_as_percent_of_the_mean_size": 53.1, "mean_absolute_difference_in_changes_between_members_as_percent_of_their_mean_size": 51.1}, "RPBE against r²SCAN+rVV10": {"on_each_member's_sign": {"agree": 0, "disagree": 2, "too_close_to_tell": 1}, "on_each_pair's_order": {"agree": 2, "disagree": 0, "too_close_to_tell": 1}, "mean_difference": -65.2, "mean_absolute_difference_as_percent_of_the_mean_size": 949.3, "mean_absolute_difference_in_changes_between_members_as_percent_of_their_mean_size": 96.3}}}]}